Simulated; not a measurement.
{"formula": "Ca3Pd8Ga", "space_group": "R3m", "property": "orbital make-up of the electronic states", "method": {"name": "r²SCAN, with Löwdin's projections of the states", "program": "our DFT code", "known_error": "In our tests on 61 crystals, our DFT code and VASP agreed within 0.05 eV on a centre and 1 point on a share nine times in ten, but another choice of orbitals often changes a share by 10 to 60% of itself, and typically moves a centre by 0.1 eV, or by 0.3 for an early metal's d and 0.7 for a metal's p."}, "notes": ["Our DFT code projects the states on free atoms' orbitals, made orthogonal by Löwdin's method, and our own script averages over energy, so counts and shares are approximate.", "A shell's centre is the mean energy of the middle 80% of its filled states, over all its element's atoms, and its marks are the means around their 10% and 90% points. Its count includes its share of the bonds, so a formally empty shell has one too.", "Energies are from the Fermi level, and states are counted down to −12 eV, or −17 for Ga 4s and Ga 4p. A shell may have gaps between its marks, so its centre is a mean and needn't be a level. Weight in a distant band can pull a mark far out, and the centre too.", "Densities of states are of both spins, and are converged to about 5%, except beside narrow peaks and in dips. Those at the Fermi level are averaged over about 0.1 eV, so beside a steep edge they take in its tail.", "The rest of the states lies in shells that aren't named, such as most elements' outer s, or in no orbital, as between the atoms. Most metals' empty p shells aren't projected on, so their neighbours' counts and shares take in part of that weight.", "The empty d shell of Ca is projected on for the shares, and not for the counts.", "The d shell of Ca is wide enough to take in part of the neighbours' states, so its weight at the Fermi level can be too high."], "caution": "The crystal's structure or ground state is in some doubt; see the notes after the results.", "structure": {"cell": {"a": 5.394, "c": 26.248}, "sites": [["Ca", "3a", 0, 0, 0], ["Ca", "3a", 0, 0, 0.1305], ["Ca", "3a", 0, 0, 0.5189], ["Pd", "3a", 0, 0, 0.3166], ["Pd", "3a", 0, 0, 0.8175], ["Pd", "9b", 0.167, 0.833, 0.4], ["Pd", "9b", 0.1667, 0.8333, 0.9013], ["Ga", "3a", 0, 0, 0.65]], "relaxed_in": "r²SCAN", "starting_structure": "a guess, made by putting other elements into a known structure and scaling its cell"}, "values": {"filled_shells": {"Pd 4d": {"electrons_per_atom": 9.4, "centre_eV": -2.73, "lower_mark_eV": -4.3, "upper_mark_eV": -1.1}, "Ga 4s": {"electrons_per_atom": 1.6, "centre_eV": -5.53, "lower_mark_eV": -7.4, "upper_mark_eV": -0.7}, "Ga 4p": {"electrons_per_atom": 1.9, "centre_eV": -3.12, "lower_mark_eV": -4.7, "upper_mark_eV": -0.8}}, "states_at_the_fermi_level_per_eV_per_atom": 0.4, "mean_states_per_eV_per_atom_in_ranges_from_the_fermi_level": {"−1.5 to 0 eV": 0.84, "−0.3 to 0 eV": 0.44, "0 to 0.3 eV": 0.38, "0 to 1.5 eV": 0.39}, "shares_at_the_fermi_level_percent": {"Pd 4d": 74, "Ca 3d": 6, "Ga 4p": 4, "Ga 4s": 1, "the rest": 15}, "states_at_the_fermi_level_per_eV_per_atom_of_its_element": {"Ca 3d": 0.097, "Pd 4d": 0.45, "Ga 4s": 0.032, "Ga 4p": 0.21}}, "ground_state": {"method": "r²SCAN", "program": "our DFT code", "energy_above_hull_meV_per_atom": 99, "magnetic_order": "none"}, "notes_on_the_results": {"notes": ["Within 1.5 eV of the Fermi level the density of states, per eV and atom and averaged over about 0.1 eV, is highest (2.29) at the lower end of that range. Within 1.5 eV of the Fermi level it is lowest (0.24) at the upper end of that range.", "The remaining notes are on the crystal's structure and ground state.", "The crystal's relaxation moved far from the starting structure."]}, "run_times": {"this_property": ["Our DFT code, r²SCAN single point with density of states, 2 runs (12 atoms, 8×8×8 k-mesh, 14×14×14 k-mesh for the density of states): 58 s to 2.1 min each on 16 vCPUs.", "Of these, the runs added for the analysis of the shells (methods run: r²SCAN) used 15 vCPU-minutes.", "Of these, the runs added for the analysis of the Fermi level (methods run: r²SCAN) used 34 vCPU-minutes.", "A calculation may also rest on runs that weren't added for it."]}}